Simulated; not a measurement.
{"formula": "SrSe2F10", "space_group": "C2/c", "property": "dielectric response", "method": {"name": "r²SCAN perturbation theory for the field, and r²SCAN+rVV10 finite displacements for the vibrations, at 0 K", "program": "dft", "known_error": "In our tests against measurements, in r²SCAN, electronic permittivities of main-group and closed-shell compounds were typically 4% too high (65 crystals), and static ones under 20 were 4% off (85, mostly measured at room temperature)."}, "notes": ["The indices and the reflectance, at normal incidence, hold well below the gap and above the vibrations, and the polarisability is by Clausius and Mossotti's relation. A single permittivity is a mean over directions, and the single index and the reflectance follow from the mean electronic permittivity. The principal indices are listed lowest first, and the birefringence is their spread.", "Tensors have x along a and y in the plane of a and b, and a Born tensor is that of the atom at its site's listed position, with a row for each direction of the field. An element's sites are numbered in the structure's order.", "The listed frequencies are harmonic, at Γ and transverse, with each degenerate set given once. Stability away from Γ wasn't calculated.", "The remaining notes are on the crystal's structure and ground state.", "The gap of a halide in r²SCAN+rVV10 is typically 25 to 35% too narrow, by our tests."], "values": {"static_permittivity": 8.1, "electronic_permittivity": 2.51, "ionic_permittivity": 5.59, "refractive_index": 1.58, "principal_refractive_indices": [1.531, 1.584, 1.637], "birefringence": 0.107, "reflectance_below_the_gap": 0.051, "electronic_polarisability_Å3_per_formula_unit": 13.5, "static_permittivity_tensor": [[5.64, 0, 0.07], [0, 7.69, 0], [0.07, 0, 11.0]], "electronic_permittivity_tensor": [[2.36, 0, 0.07], [0, 2.51, 0], [0.07, 0, 2.67]], "born_charges_e": [{"site": "Sr", "mean": 2.68, "tensor": [[2.54, 0, -0.04], [0, 2.77, 0], [0.08, 0, 2.73]]}, {"site": "Se", "mean": 4.05, "tensor": [[3.25, -0.96, 0.2], [-0.74, 4.13, 0.03], [-0.01, 0.14, 4.79]]}, {"site": "F1", "mean": -0.89, "tensor": [[-1.18, -0.39, -0.03], [-0.37, -0.8, 0], [-0.06, -0.07, -0.68]]}, {"site": "F2", "mean": -1.27, "tensor": [[-0.78, -0.18, -0.45], [-0.2, -1.07, -0.56], [-0.63, -0.46, -1.96]]}, {"site": "F3", "mean": -1.13, "tensor": [[-1.28, -0.62, 0.46], [-0.9, -1.28, 0.55], [0.59, 0.47, -0.85]]}, {"site": "F4", "mean": -1.09, "tensor": [[-0.81, 0.51, 0.26], [0.23, -1.52, -0.55], [0.11, -0.66, -0.95]]}, {"site": "F5", "mean": -1.01, "tensor": [[-0.47, 0.24, -0.42], [0, -0.84, 0.66], [-0.04, 0.77, -1.71]]}], "infrared_active_frequencies_cm-1": [72, 75, 81, 94, 105, 106, 111, 112, 142, 150, 153, 179, 211, 213, 247, 254, 257, 260, 270, 298, 313, 326, 332, 378, 386, 403, 406, 427, 435, 481, 482, 497, 532, 593, 636, 637], "permittivity_that_each_adds": [0.01, 0.21, 0.05, 0.31, 0.31, 0.15, 1.32, 0.27, 0.18, 0.21, 0.01, 0.1, 0.04, 0.0, 0.0, 0.0, 0.06, 0.01, 0.01, 0.1, 0.21, 0.13, 0.62, 0.29, 0.16, 0.03, 0.03, 0.11, 0.23, 0.02, 0.02, 0.14, 0.17, 0.0, 0.01, 0.05], "other_optical_frequencies_cm-1": [47, 52, 72, 78, 80, 94, 102, 119, 122, 128, 136, 143, 147, 154, 164, 205, 212, 229, 239, 259, 266, 289, 297, 319, 332, 342, 393, 402, 402, 410, 422, 454, 464, 480, 489, 562, 574, 645, 658], "highest_polar_longitudinal_frequency_cm-1": 670}, "structure": {"cell": {"a": 16.661, "b": 4.523, "c": 9.712, "beta": 112.51}, "sites": [["Sr", "4e", 0, 0.0637, 0.25], ["Se", "8f", 0.1533, 0.4407, 0.5654], ["F", "8f", 0.0574, 0.2486, 0.5477], ["F", "8f", 0.0719, 0.4187, 0.8693], ["F", "8f", 0.1092, 0.2809, 0.1559], ["F", "8f", 0.1661, 0.108, 0.462], ["F", "8f", 0.1996, 0.2537, 0.7385]], "relaxed_in": "r²SCAN+rVV10", "starting_structure": "a guess, made by putting other elements into a known structure and scaling its cell"}, "ground_state": {"method": "r²SCAN+rVV10", "program": "dft", "energy_above_hull_meV_per_atom": 0, "magnetic_order": "none"}, "notes_on_the_results": {"notes": ["Light that passes straight through the layers has indices of 1.584 and 1.601, which differ by 0.016.", "For a field straight across the layers the static permittivity is 6.47. Of the 5.59 that the ions add to the mean permittivity, 1.32 comes from the vibration at 111 cm⁻¹ (kinetic energy 70% Sr and 22% F) and 0.62 from that at 332 cm⁻¹ (64% F and 36% Se). The lowest vibration that adds 0.1 or more is at 75 cm⁻¹ (49% F and 44% Se), and adds 0.21. The polar vibrations' mean frequency, weighted by what each adds and taken over inverse squares, is 138 cm⁻¹.", "The lowest optical vibration's kinetic energy is 36% F, 32% Se and 32% Sr, and the highest one's 81% F and 19% Se.", "The structure's symmetry forbids piezoelectricity."]}, "run_times": {"this_property": ["r²SCAN+rVV10 finite-difference Γ-point phonons with their ground state (26 atoms, 36 k-points): 5.0 min on 16 vCPUs (Intel Xeon).", "r²SCAN DFPT permittivity and Born charges with their ground state (26 atoms, 36 k-points, further k-points of its own for the field's response): 27 s on 16 vCPUs (Intel Xeon).", "Together these used 88 vCPU-minutes."]}}